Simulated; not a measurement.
{"formula": "FrIn5S8", "space_group": "C2/m", "property": "band gap", "method": {"name": "HSE06, without phonons or spin–orbit coupling, but for the values that name the coupling", "program": "dft", "known_error": "In our tests on 150 semiconductors to which it gave 1 to 4 eV, HSE06 missed the measured gap by 0.3 eV on average, and was up to about 1 eV too narrow in ionic ones."}, "notes": ["HSE06's band edges were sought on its k-mesh, at points where the ground state's bands lie at or near their edges, and where its own levels pointed to a narrower gap. So a place that symmetry doesn't fix is usually taken from those bands, and is only rough.", "The change that spin–orbit coupling makes to the gap is from HSE06 made self-consistent with it.", "Coordinates of k are in the reciprocal axes of the conventional cell.", "The remaining notes are on the crystal's structure and ground state.", "Nearly all the compounds of Fr from which the hull is built are copies of like elements' compounds, so a missing competing phase is likelier than usual."], "structure": {"cell": {"a": 19.224, "b": 3.896, "c": 9.419, "beta": 102.38}, "sites": [["Fr", "2a", 0, 0, 0], ["In", "2d", 0, 0.5, 0.5], ["In", "4i", 0.1519, 0, 0.4383], ["In", "4i", 0.2094, 0, 0.8403], ["S", "4i", 0.0814, 0, 0.6393], ["S", "4i", 0.2642, 0, 0.347], ["S", "4i", 0.3325, 0, 0.0168], ["S", "4i", 0.42, 0, 0.6901]], "relaxed_in": "r²SCAN", "starting_structure": "a guess, made by putting other elements into another crystal's structure, with its cell estimated from like compounds, by learned potentials and a fit to DFT's volumes"}, "values": {"band_gap_eV": 2.26, "gap_type": "indirect", "valence_top_at": "near k = (0.99, 0.28, −0.02)", "conduction_bottom_at": "Γ", "least_direct_gap_eV": 2.32, "least_direct_gap_at": "Γ", "band_gap_with_spin_orbit_eV": 2.26, "least_direct_gap_with_spin_orbit_eV": 2.32}, "ground_state": {"method": "r²SCAN", "program": "dft", "energy_above_hull_meV_per_atom": 0, "band_gap_eV": 1.86, "band_gap_with_spin_orbit_eV": 1.86, "magnetic_order": "none"}, "run_times": {"this_property": ["HSE06 single point with band energies (14 atoms, 36 k-points, bands at 6 k-points): 31 s on 32 vCPUs (Intel Xeon).", "HSE06 single point with band energies (14 atoms, 15 k-points, bands at 1 k-point): 20 s on 16 vCPUs (Intel Xeon).", "HSE06+SOC single point with band energies (14 atoms, 15 k-points, bands at 1 k-point): 6.2 min on 32 vCPUs (Intel Xeon).", "Together these used 3.7 vCPU-hours."]}}